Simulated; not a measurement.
{"subject": "Segregation of V to the Σ7 (21-30)[0001] symmetric tilt boundary of Ru (hcp)", "series": ["Guests at the Σ7 (21-30)[0001] symmetric tilt boundary of Ru (hcp), in which the guest changes", "V at the grain boundaries of Ru (hcp), in which the boundary changes", "V at the Σ7 (21-30)[0001] symmetric tilt boundary of hcp metals, in which the host changes"], "method": "Plane-wave PAW r²SCAN, at a cutoff of 450 eV, with no spin–orbit coupling, zero-point energy or entropy. The periodic cell has 108 sites and one guest for every 0.61 nm² of the boundary, 8.3 Å from its images. Its size is fixed, and its second boundary, whose atoms are held, is 12.2 Å away. The learned potential PET-MAD proposed forms at the boundary from 31 starts. r²SCAN relaxed 6 of those forms, mostly the likeliest to be lowest. The perfect crystal, in a cell of 96 sites, was searched likewise. The starts had the guest both on sites and in holes, and an atom that it replaces goes to the perfect crystal. A guest beside a vacancy wasn't tried, and a large one may lie lower there. Relaxations ran to 0.015 eV/Å, looser than the program's default, on 6 k-points with a Gaussian smearing of 0.25 eV. Each energy is a single point on 39 k-points, at a smearing of 0.15 eV, with a search for lower electronic states, extrapolated to no smearing. In those the program solves a few k-points and interpolates to the rest, which isn't its default, and the search's trials take a coarser mesh. The other cells' meshes are about as dense. The other methods are such single points on r²SCAN's lowest structures, scaled to their own volume of Ru: PBEsol (360 eV, lengths × 0.9954) and RPBE (360 eV, lengths × 1.0116). Neighbours are an element's atoms up to 1.25 times as far as its nearest. A segregation energy is a form's energy less that of the guest's lowest form in the perfect crystal, so a negative one means that the boundary binds it. Whether the guest would dissolve or precipitate isn't tested.", "known_errors": "In our tests on 14 cases in metals, twice the area moved the lowest segregation energy by 0.04 eV on average (6% of the mean size, and at most 0.20 eV), and the change in the work of separation by 0.05 eV on average (5% of the mean size, and at most 0.39 eV). Harder searches on other potentials found a form over 0.05 eV lower, in the bulk or at the boundary, in none of 40 random cases, and on the faces in 1 of 40.", "lab_check": "This sort missed its lab check, of segregation energies in metals. Differences between guests' enthalpies in one metal were off by 0.43 eV, or 139% of their measured size. The median of three of our higher-energy boundaries stood for a polycrystal. Ours is the lowest site's energy at 0 K, while a measurement is made hot, and averages over many sites.", "clean_boundary": {"method": "r²SCAN", "crystal": "hcp", "sigma": 7, "disorientation_deg": 21.79, "energy_J_m2": 1.841, "excess_volume_A": 0.29, "work_of_separation_J_m2": 5.22, "roomiest_hole_radius_A": 2.02, "roomiest_hole_radius_in_the_bulk_A": 1.89, "repeat_in_coincidence_cells": 1, "found_by": "A search of 1,330 trials on interatomic potentials, ranked by the learned PET-MAD, varied the grains' slide, the boundary's number of atoms and its repeat, at the crystal's composition. r²SCAN relaxed the lowest candidates, and this is the lowest of those that ended soundly, or the simplest that ties with it."}, "in_the_perfect_crystal": [{"form": "in place of Ru", "r²SCAN": {"site_without_the_guest": {"neighbours": "12 Ru at a mean 2.67 Å", "Voronoi_volume_A3": 13.5}, "guest_to_neighbours_A": {"Ru": [2.63, 2.63, 2.63, 2.63, 2.63, 2.63, 2.7, 2.7, 2.7, 2.7, 2.7, 2.71]}, "guest_Voronoi_volume_A3": 13.4, "largest_move_of_the_host_A": 0.01, "guest_Bader_charge_e": 1.17, "guest_Hirshfeld_moment_muB": 0.0}, "PBEsol": {"guest_Hirshfeld_moment_muB": 0.0}, "RPBE": {"guest_Hirshfeld_moment_muB": 0.0}}], "at_the_boundary": [{"form": "in place of Ru, 1.8 Å from the plane (the tightest site)", "such_places_per_nm2": 3.28, "r²SCAN": {"site_without_the_guest": {"neighbours": "11 Ru at a mean 2.64 Å", "Voronoi_volume_A3": 13.3}, "guest_to_neighbours_A": {"Ru": [2.32, 2.51, 2.55, 2.57, 2.57, 2.62, 2.72, 2.72, 2.74, 2.74, 2.89]}, "guest_Voronoi_volume_A3": 13.1, "largest_move_of_the_host_A": 0.07, "guest_Bader_charge_e": 1.15, "guest_Hirshfeld_moment_muB": 0.0, "segregation_energy_eV": -0.48}, "PBEsol": {"guest_Hirshfeld_moment_muB": 0.0}, "RPBE": {"guest_Hirshfeld_moment_muB": 0.0}}, {"form": "in place of Ru, 0.6 Å from the plane", "such_places_per_nm2": 3.28, "r²SCAN": {"site_without_the_guest": {"neighbours": "9 Ru at a mean 2.61 Å", "Voronoi_volume_A3": 14.0}, "guest_to_neighbours_A": {"Ru": [2.32, 2.4, 2.48, 2.6, 2.6, 2.67, 2.67, 2.68, 2.86]}, "guest_Voronoi_volume_A3": 13.6, "largest_move_of_the_host_A": 0.09, "guest_Bader_charge_e": 1.13, "guest_Hirshfeld_moment_muB": 0.0, "segregation_energy_eV": -0.39}}, {"form": "in place of Ru, 0.6 Å from the plane", "such_places_per_nm2": 3.28, "r²SCAN": {"site_without_the_guest": {"neighbours": "11 Ru at a mean 2.63 Å", "Voronoi_volume_A3": 13.4}, "guest_to_neighbours_A": {"Ru": [2.51, 2.56, 2.59, 2.61, 2.64, 2.64, 2.66, 2.67, 2.67, 2.67, 2.67]}, "guest_Voronoi_volume_A3": 13.2, "largest_move_of_the_host_A": 0.11, "guest_Bader_charge_e": 1.15, "guest_Hirshfeld_moment_muB": 0.0, "segregation_energy_eV": -0.29}}, {"form": "in place of Ru, 1.0 Å from the plane (the roomiest site)", "such_places_per_nm2": 3.28, "r²SCAN": {"site_without_the_guest": {"neighbours": "13 Ru at a mean 2.87 Å", "Voronoi_volume_A3": 16.5}, "guest_to_neighbours_A": {"Ru": [2.62, 2.67, 2.76, 2.76, 2.77, 2.86, 2.86, 2.95, 2.95, 3.01, 3.01, 3.08, 3.19]}, "guest_Voronoi_volume_A3": 16.6, "largest_move_of_the_host_A": 0.05, "guest_Bader_charge_e": 1.16, "guest_Hirshfeld_moment_muB": 1.06, "segregation_energy_eV": -0.22}}, {"form": "in place of Ru, 2.3 Å from the plane", "such_places_per_nm2": 3.28, "r²SCAN": {"site_without_the_guest": {"neighbours": "11 Ru at a mean 2.68 Å", "Voronoi_volume_A3": 14.2}, "guest_to_neighbours_A": {"Ru": [2.55, 2.61, 2.62, 2.64, 2.66, 2.67, 2.69, 2.69, 2.71, 2.8, 2.87]}, "guest_Voronoi_volume_A3": 14.2, "largest_move_of_the_host_A": 0.04, "guest_Bader_charge_e": 1.16, "guest_Hirshfeld_moment_muB": 0.0, "segregation_energy_eV": -0.16}}, {"form": "in place of Ru, 1.1 Å from the plane", "such_places_per_nm2": 3.28, "r²SCAN": {"site_without_the_guest": {"neighbours": "9 Ru at a mean 2.69 Å", "Voronoi_volume_A3": 15.2}, "guest_to_neighbours_A": {"Ru": [2.37, 2.56, 2.57, 2.68, 2.7, 2.7, 2.75, 2.8, 2.95]}, "guest_Voronoi_volume_A3": 14.9, "largest_move_of_the_host_A": 0.09, "guest_Bader_charge_e": 1.13, "guest_Hirshfeld_moment_muB": 0.0, "segregation_energy_eV": -0.14}}], "lowest_form": {"segregation_energy_eV": {"r²SCAN": -0.48, "PBEsol": -0.47, "RPBE": -0.41}, "agreement": "The methods agree on the sign. In r²SCAN, PBEsol and RPBE the boundary binds the guest. They span 0.07 eV, or 15% of the largest."}, "cohesion": {"method": "The cell is parted at the weakest cut that was found for the clean boundary (others may be as weak) by 13 Å of vacuum, with a dipole correction, and relaxed. The change in the work of separation is the guest's energy on the faces less that in its lowest form at the boundary (Rice and Wang's measure), so a positive one strengthens it and a negative one embrittles it. This is ideal brittle parting, with no plasticity, and it matters only as far as the guest gathers there. r²SCAN relaxed 3 of the potential's forms on the faces. Some places that would also draw an added Ru atom out of the perfect crystal aren't counted for an added guest.", "lab_check": "This sort passed its lab check, of the sign of a guest's effect on cohesion in metals. Most of those measurements are loose, and the size of the change is unchecked.", "doubts": ["Some of these results are doubtful; see the notes after them."], "with_the_guest_in_its_lowest_form_on_or_just_under_either_face": {"form": "in place of Ru, 1.1 Å beneath the outermost plane of a face, though open to the vacuum", "r²SCAN": {"site_without_the_guest": {"neighbours": "10 Ru at a mean 2.64 Å"}, "guest_to_neighbours_A": {"Ru": [2.57, 2.57, 2.58, 2.59, 2.59, 2.62, 2.64, 2.64, 2.64, 2.69]}, "largest_move_of_the_host_A": 0.12, "guest_Bader_charge_e": 1.13, "guest_Hirshfeld_moment_muB": 0.27, "change_in_work_function_eV": -0.01, "segregation_energy_eV": -0.42}, "PBEsol": {"guest_Hirshfeld_moment_muB": 0.0}, "RPBE": {"guest_Hirshfeld_moment_muB": 0.09}, "change_in_work_of_separation_eV_per_guest": {"r²SCAN": 0.06, "PBEsol": -0.12, "RPBE": -0.07}, "at_this_coverage": {"r²SCAN": {"J_m2": 0.02, "percent_of_the_clean_work": 0.3}}, "agreement": "The methods disagree on the sign. In PBEsol and RPBE it lowers the work of separation of the boundary. In r²SCAN it raises the work of separation of the boundary. They span 0.18 eV, or 150% of the largest."}, "with_the_guest_left_where_that_cut_finds_it": "the same form", "notes_on_the_results": {"doubts": ["In r²SCAN, PBEsol and RPBE, on the faces, the cell without the guest is magnetic, which may be an artefact."]}}, "structure": {"about": "The lowest form at the boundary, relaxed in r²SCAN, in Å, from the guest outwards. The boundary is normal to z.", "cell": [[4.262, 7.154, 0.0], [-4.262, 7.154, 0.0], [0.0, 0.0, 24.483]], "atoms": "V 0.00 0.00 0.00; Ru 0.00 -0.02 -2.32; Ru 0.00 0.45 2.47; Ru 0.00 2.49 0.55; Ru 2.12 -0.58 1.32; Ru -2.12 -0.58 1.32; Ru 0.00 -2.15 1.50; Ru -2.18 -1.07 -1.22; Ru 2.18 -1.07 -1.22; Ru 2.13 1.52 -0.80; Ru -2.14 1.52 -0.80; Ru 0.00 -2.64 -1.18; Ru -2.13 1.95 2.04; Ru 2.13 1.95 2.04; Ru 0.00 2.35 -2.83; Ru -2.13 -3.16 0.28; Ru 2.13 -3.16 0.28; Ru 2.13 -0.68 -3.74; Ru -2.13 -0.68 -3.74; Ru 0.00 2.97 3.24; Ru 0.00 -2.25 -3.85; Ru -2.13 -0.08 3.95; Ru 2.13 -0.08 3.95; Ru 0.00 -1.61 4.19; Ru 2.13 -2.64 2.98; Ru -2.13 -2.64 2.99; Ru 0.00 4.48 -1.19; Ru 0.00 -4.64 0.54; Ru -2.13 -3.34 -2.59; Ru 2.13 -3.34 -2.59; Ru 0.00 0.32 -4.89; Ru 0.00 0.94 5.13; Ru 0.00 5.02 1.51; Ru 2.13 1.84 -4.46; Ru -2.13 1.84 -4.46; Ru 0.00 -4.19 3.24; Ru 0.00 -4.79 -2.83; Ru 2.13 2.46 4.73; Ru -2.13 2.46 4.73; Ru 0.00 4.90 -3.86; Ru 0.00 2.88 -5.61; Ru -2.13 -2.74 -5.34; Ru 2.13 -2.74 -5.34; Ru 2.13 -2.14 5.65; Ru -2.13 -2.14 5.65; Ru -2.13 -0.19 -6.35; Ru 2.13 -0.19 -6.35; Ru 0.00 -1.72 -6.57; Ru 0.00 3.49 5.88; Ru 0.00 -3.67 5.88; Ru 2.13 0.40 6.61; Ru -2.13 0.40 6.61; Ru 0.00 5.55 4.20; Ru 0.00 -1.12 6.89; Ru 0.00 -4.27 -5.61; Ru 0.00 7.13 -0.02; Ru 0.00 -6.72 2.49; Ru 0.00 0.83 -7.49; Ru 0.00 -7.15 -2.40; Ru -2.13 2.36 -7.09; Ru 2.13 2.36 -7.09; Ru 0.00 1.45 7.76; Ru 0.00 -6.21 5.13; Ru -2.13 2.97 7.32; Ru 2.13 2.97 7.32; Ru 0.00 -6.83 -4.92; Ru 0.00 5.43 -6.57; Ru -2.13 -2.25 -8.03; Ru 2.13 -2.25 -8.03; Ru -2.13 -1.61 8.37; Ru 2.13 -1.61 8.37; Ru 0.00 3.36 -8.28; Ru 0.00 -3.18 8.49; Ru 0.00 -3.79 -8.28; Ru 0.00 6.03 6.89; Ru 2.13 0.32 -8.98; Ru -2.13 0.32 -8.98; Ru 0.00 -1.22 -9.24; Ru 0.00 3.97 8.49; Ru 0.00 -5.71 7.76; Ru 0.00 -0.52 9.65; Ru 2.13 0.94 9.40; Ru -2.13 0.94 9.40; Ru 0.00 -6.32 -7.50; Ru 0.00 1.33 -10.19; Ru -2.13 2.85 -9.73; Ru 2.13 2.85 -9.74; Ru 2.13 3.30 9.85; Ru -2.13 3.30 9.85; Ru 0.00 5.94 -9.25; Ru -2.13 -1.73 -10.72; Ru 2.13 -1.73 -10.72; Ru 2.13 -1.20 11.05; Ru -2.13 -1.20 11.05; Ru 0.00 -2.80 11.02; Ru 0.00 -3.28 -10.89; Ru 0.00 3.88 -10.89; Ru 0.00 1.77 11.45; Ru 0.00 6.63 9.65; Ru 0.00 -5.82 -10.19; Ru 0.00 4.36 11.02; Ru 2.13 0.79 -11.68; Ru -2.13 0.79 -11.68; Ru 0.00 -0.70 -11.95; Ru 0.00 -5.38 11.45; Ru -2.13 3.33 12.23; Ru 2.13 3.33 12.23; Ru 0.00 6.46 -11.95"}, "run_times": ["relaxations with the learned potential PET-MAD, which propose the guest's sites, 3 runs (96 to 108 atoms): 79 to 106 s each on 16 vCPUs (AMD EPYC, Intel Xeon).", "r²SCAN relaxation, 5 runs (96 to 108 atoms): 79 to 1,116 s each on 8 vCPUs (AMD EPYC, Intel Xeon).", "r²SCAN relaxation, in which at least one calculation stopped for want of memory, 8 runs: 272 to 3,415 s each on 8 vCPUs (AMD EPYC, Intel Xeon).", "r²SCAN relaxation, 11 runs (97 to 108 atoms): 410 to 2,322 s each on 16 vCPUs (AMD EPYC, AMD EPYC 9755, Intel Xeon).", "r²SCAN single point, with a search for lower electronic states, in the DFT code (96 atoms): 659 s on 8 vCPUs (AMD EPYC).", "r²SCAN single point, with a search for lower electronic states, in the DFT code, 7 runs (96 to 108 atoms): 508 to 1,400 s each on 16 vCPUs (AMD EPYC, Intel Xeon).", "PBEsol stresses of the perfect crystal, for its lattice, in the DFT code (2 atoms): 13 s on 16 vCPUs (AMD EPYC).", "PBEsol single point, with a search for lower electronic states, in the DFT code, 4 runs (96 to 108 atoms): 295 to 723 s each on 8 vCPUs (AMD EPYC, Intel Xeon).", "RPBE stresses of the perfect crystal, for its lattice, in the DFT code (2 atoms): 13 s on 16 vCPUs (AMD EPYC).", "RPBE single point, with a search for lower electronic states, in the DFT code, 4 runs (96 to 108 atoms): 255 to 599 s each on 8 vCPUs (AMD EPYC, Intel Xeon).", "r²SCAN single point, with a search for lower electronic states, in the DFT code, 2 runs (108 atoms): 38 to 113 s each on one H200.", "r²SCAN relaxation (108 atoms): 34 s on one H100.", "r²SCAN single point, with a search for lower electronic states, in the DFT code, 2 runs (108 atoms): 140 to 153 s each on one H100.", "PBEsol single point, with a search for lower electronic states, in the DFT code (108 atoms): 54 s on one H100.", "PBEsol single point, with a search for lower electronic states, in the DFT code (108 atoms): 59 s on one H200.", "RPBE single point, with a search for lower electronic states, in the DFT code (108 atoms): 60 s on one H100.", "RPBE single point, with a search for lower electronic states, in the DFT code (108 atoms): 53 s on one H200."]}